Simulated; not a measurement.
{"film": "amorphous Ga–Zn oxide (Ga:Zn = 2:1)", "defect": "an oxygen vacancy", "series": "Oxygen vacancies in amorphous Ga–Zn oxide (Ga:Zn = 2:1), from site to site", "method": "Plane-wave PAW DFT in our DFT code, at the one k-point (¼, ¼, ¼) and at the film's own fixed lattice. r²SCAN found the structures, with the middle of a smooth cutoff at 330 eV in the searches and then at 540 eV. HSE06, DD-PBE0 and HISS are single points at those structures, at 510 eV. DD-PBE0 has 1/ε∞ = 0.313 of exact exchange, by the film's calculated ε∞, and HISS is a double range-separated hybrid. An even number of electrons was relaxed without spin, and then tested for a lower magnetic state in r²SCAN, but in the hybrids only at saddles with a narrow gap. \"HSE06, relaxed\" is no single point, but has each structure converged again in HSE06. At each charge DFT relaxed starting structures about the site, and for a full shell that stayed there a learned potential proposed more. The lowest form at the site was taken, which needn't be the lowest in the cell. Where hops were searched, it then settled, step by step, into any lower minimum that it reaches with its electrons kept, either over less than 0.2 eV or, if that minimum is no hop away, by a way no higher than its lowest hop. Values are for the settled form unless they say otherwise. A vacancy lies at that O site of the perfect film which is left over when all O are matched to those by the least movement, so it can move while trapped electrons stay on some of the same metals. An ionised one often settles at another site, and its main level then includes that move. Annealing, which wasn't done, would let an ionised one find lower sites and the glass close up further about it, and so raise its levels. A hop moves an O or H by over 1.5 Å to another site, or changes what an H is bonded to. It keeps any trapped electrons at every minimum and saddle on its way, and in r²SCAN has a barrier back of at least 0.15 eV. Its barrier is r²SCAN's highest saddle over the start, with no zero-point energy or correction for images. Where it has several, those within 0.1 eV of that one were tested too, and some lower ones, as where its prefactor is large. Its rate adds the waiting time over any of them that lengthens the wait by a quarter or more in some method. An untested one may still be the slowest. A rate is along that one way, and counts no time in any minimum but the start. A hop's end may fall further. A single hop may be undone, so these aren't the activation energies of diffusion. Climbing-image nudged elastic bands (NEBs) ran towards the likeliest neighbouring minima. A saddle was sought at each hump, and any that converged was relaxed down both sides, until saddles, or NEBs with no hump, joined the two ends, or a few rounds had run. The lowest hops found are given, with each sort of end in turn. Rates are from harmonic transition-state theory with quantum modes and no thermal expansion, times Skodje and Truhlar's tunnelling factor for a parabolic barrier. A prefactor is one saddle's rate divided by exp(−barrier/kT), so it includes the zero-point energy, which the barrier leaves out. Every method's rate has r²SCAN's prefactor, in which any other mode within 15 cm⁻¹ of zero counts as 15. The modes are the whole cell's, at the lower cutoff. Structures and charges are r²SCAN's. In, Ga and Zn count as bonded to O within 2.65, 2.35 and 2.5 Å, and to H within 2.45, 2.2 and 2.25. A bond to O is broken or made if it passes that by 0.15 Å on both sides. Coordinates are in Å from the O, the vacant site, the H or the middle of two H.", "film's_making": "The film is modelled by 8 cubic, periodic and stoichiometric cells of 168 atoms, with no surface and no hydrogen of their own. A learned potential cooled each from a melt, at 10 K/ps from 1,900 to 700 K, at no pressure. r²SCAN relaxed the cells to zero pressure, though a cube keeps a shear stress of about 1 GPa, and aged them: it put a vacancy (neutral, and +2) or a proton at each O, or a hydride beside each metal atom, relaxed, undid that and relaxed again, and kept any form that was over 0.04 eV lower with no O–O or metal–metal bond. A wider search can still find lower ones. A sputtered or ALD film isn't made so, and its structure may differ.", "known_errors": "At 34 sites r²SCAN's search was repeated with twice the effort and another seed. Of their 50 lowest barriers, 37 stayed within 0.05 eV. The rest moved by a median of 24%, and three several-fold, mostly as the defect began in another form. At the full cutoff and with opposite finite differences, 12 hops' r²SCAN prefactors moved by 0.08 of a decade (root mean square; 20%), but the harmonic approximation itself wasn't tested. Converged again in cells eight times as large, in r²SCAN at the lower cutoff, 61 barriers moved by 0.10 eV (root mean square; 12% of their mean), and most where the defect rearranges the film widely. Nine more had saddles whose filled level lay over r²SCAN's conduction edge or within 0.3 eV of it, and at least four of those ionised. Even with their electrons kept at the defect, the nine fell by 25% on average (17% in HSE06 at those structures), and two by over 75%. At the same structures, 31 r²SCAN barriers differed in VASP by 0.05 eV (root mean square; 6%). Against the RPA at the same structures, 36 barriers of defects with H were on average 12% lower in r²SCAN, and 7 to 8% in HSE06 and DD-PBE0, while HISS's scattered by 12%. For 24 of bare vacancies, the root mean square difference was 5% in HSE06 and DD-PBE0, 10% in r²SCAN and 14% in HISS. ", "lab_check": "We found no measured barrier or rate that is known to be this defect's, so these values are unchecked. Models of films' anneals and transistors' drift that were built on like calculations have missed their tests against measurements.", "cell": {"atoms": "Ga48 Zn24 O96", "side_Å": 12.9, "film's_density_g/cm³": 5.08}, "site": "cell 7, site 112 (Ga2Zn), an O that was chosen at random, apart from its cell's others", "charges": [{"charge": "+2", "start": {"vacant_O_site_in_the_perfect_film,_which_isn't_the_chosen_one": {"its_metals_(and_how_many_O_each_has)": "Ga at 1.81 Å (4 O), Ga at 1.97 Å (5 O), Ga at 2.13 Å (5 O)", "Bader_charge_e": -1.34, "electron's_potential_energy_over_the_mean_at_O_eV": 0.4}}, "search": "17 relaxations at neighbouring places, 52 NEBs and 48 saddles", "hops": [{"hop": "the vacancy moves", "saddles_on_the_way": 3, "at_the_highest": "a rearrangement on the way", "film's_change": {"furthest_move": "O by 1.91 Å", "move_over_0.5_Å": "4 O, 2 Ga and 3 Zn", "bonds_broken": "4 Ga–O and 4 Zn–O", "bonds_made": "4 Ga–O and 3 Zn–O"}, "saddle": {"its_unstable_mode_moves_most": "Ga", "moving_O's_metals": "Ga at 1.85 Å (3 O), Ga at 1.87 Å (4 O), Zn at 2.01 Å (4 O)", "atoms_within_3.5_Å_of_the_moving_O_xyz": "O 0.00 0.00 0.00; Ga -1.69 -0.41 -0.62; Ga 1.74 -0.55 -0.42; Zn -0.19 1.95 -0.44; O -1.96 1.19 -1.32; O 1.91 -2.04 0.60; O 1.41 1.99 -1.50; O -2.27 -1.80 0.40; O -1.87 0.39 2.26; Zn 1.39 -1.46 2.29; O 2.99 0.56 0.35; O 1.98 -1.00 -2.16; O 1.45 0.46 2.79; Ga -0.33 1.06 3.01; Ga -1.94 -1.49 2.28", "imaginary_wavenumber_cm⁻¹": 85}, "end": {"metals_about_the_emptied_site": "Ga2Zn"}, "end_over_the_start_eV": {"r²SCAN": 0.8, "HSE06": 0.82, "DD-PBE0": 0.88, "HISS": 0.99, "HSE06, relaxed": 0.82}, "barrier_eV": {"r²SCAN": 1.16, "HSE06": 1.16, "DD-PBE0": 1.2, "HISS": 1.22, "HSE06, relaxed": 1.15}, "barrier's_range_across_methods": {"eV": 0.07, "percent_of_their_mean": 6}, "zero-point_change_eV": 0.0, "rates": {"100 °C": {"prefactor_THz": 10.0, "log10_of_the_rate_per_second": {"r²SCAN": -2.7, "HSE06": -2.6, "DD-PBE0": -3.2, "HISS": -3.5, "HSE06, relaxed": -2.5}, "range_in_decades": 1.0}, "250 °C": {"prefactor_THz": 11.0, "log10_of_the_rate_per_second": {"r²SCAN": 1.9, "HSE06": 1.9, "DD-PBE0": 1.5, "HISS": 1.3, "HSE06, relaxed": 1.9}, "range_in_decades": 0.7}, "400 °C": {"prefactor_THz": 11.0, "log10_of_the_rate_per_second": {"r²SCAN": 4.4, "HSE06": 4.4, "DD-PBE0": 4.1, "HISS": 3.9, "HSE06, relaxed": 4.4}, "range_in_decades": 0.5}}}, {"hop": "the vacancy moves", "saddles_on_the_way": 4, "at_the_highest": "a rearrangement on the way", "film's_change": {"furthest_move": "O by 4.00 Å", "move_over_0.5_Å": "2 O, 3 Ga and 2 Zn", "bonds_broken": "4 Ga–O and 3 Zn–O", "bonds_made": "5 Ga–O and 2 Zn–O"}, "saddle": {"its_unstable_mode_moves_most": "O", "moving_O's_metals": "Ga at 1.79 Å (4 O), Ga at 1.99 Å (5 O)", "atoms_within_3.5_Å_of_the_moving_O_xyz": "O 0.00 0.00 0.00; Ga -1.60 0.59 0.55; Ga 1.46 -0.97 -0.94; Ga 1.71 1.04 1.28; O 2.58 0.21 -0.05; O 0.89 -0.08 2.44; O 0.17 -1.40 -2.19; Ga -1.51 -1.51 -1.50; O -2.63 -0.05 -1.01; O -1.59 2.40 0.64; Zn 0.97 -2.00 1.96; O 1.66 -2.51 0.11; O -2.27 -0.28 2.11; O 1.39 3.00 0.58; O -2.30 -2.57 -0.16", "imaginary_wavenumber_cm⁻¹": 162}, "end": {"metals_about_the_emptied_site": "Ga2Zn"}, "end_over_the_start_eV": {"r²SCAN": 0.84, "HSE06": 0.88, "DD-PBE0": 0.94, "HISS": 1.03, "HSE06, relaxed": 0.88}, "barrier_eV": {"r²SCAN": 1.54, "HSE06": 1.64, "DD-PBE0": 1.74, "HISS": 1.85, "HSE06, relaxed": 1.64}, "barrier's_range_across_methods": {"eV": 0.31, "percent_of_their_mean": 18}, "zero-point_change_eV": -0.07, "other_saddles_that_slow_it": [{"over_r²SCAN's_highest_eV": {"r²SCAN": -0.06, "HSE06": -0.08, "DD-PBE0": -0.1, "HISS": -0.11}, "imaginary_wavenumber_cm⁻¹": 50, "zero-point_change_eV": -0.05, "prefactor_THz": {"100 °C": 110.0, "250 °C": 95.0, "400 °C": 89.0}}], "rates": {"100 °C": {"prefactor_THz": 200.0, "log10_of_the_rate_per_second": {"r²SCAN": -6.6, "HSE06": -7.9, "DD-PBE0": -9.2, "HISS": -10.7, "HSE06, relaxed": -7.9}, "range_in_decades": 4.1}, "250 °C": {"prefactor_THz": 160.0, "log10_of_the_rate_per_second": {"r²SCAN": -0.8, "HSE06": -1.7, "DD-PBE0": -2.6, "HISS": -3.7, "HSE06, relaxed": -1.7}, "range_in_decades": 2.9}, "400 °C": {"prefactor_THz": 140.0, "log10_of_the_rate_per_second": {"r²SCAN": 2.4, "HSE06": 1.8, "DD-PBE0": 1.0, "HISS": 0.2, "HSE06, relaxed": 1.7}, "range_in_decades": 2.2}}, "notes": ["Its rates count the other saddle given too, while the barrier and the prefactor beside them are those of r²SCAN's highest alone. A height over it is from single points at both saddles, as the search left them, with spin tested only at a narrow gap. Relaxed HSE06 takes HSE06's."]}, {"hop": "the vacancy moves", "saddles_on_the_way": 2, "film's_change": {"furthest_move": "O by 2.16 Å", "move_over_0.5_Å": "6 O, 3 Ga and 1 Zn", "bonds_broken": "4 Ga–O and 2 Zn–O", "bonds_made": "4 Ga–O and 2 Zn–O"}, "saddle": {"its_unstable_mode_moves_most": "O", "moving_O's_metals": "Ga at 1.76 Å (4 O), Zn at 1.87 Å (4 O)", "atoms_within_3.5_Å_of_the_moving_O_xyz": "O 0.00 0.00 0.00; Ga -1.71 0.13 0.37; Zn 1.69 0.03 0.78; O -2.12 -0.37 -1.45; O 2.48 -0.40 -1.11; Ga -1.09 0.62 -2.64; O -1.94 1.90 1.21; Ga 2.13 1.08 -2.12; O 1.31 -2.89 -0.37; O 2.11 -0.83 2.40; O 2.51 1.71 1.28; O 0.65 0.79 -3.14; O -2.96 -0.67 1.36; Ga -0.15 -3.28 0.61; Ga 1.89 -2.03 -1.94", "imaginary_wavenumber_cm⁻¹": 103}, "end": {"metals_about_the_emptied_site": "Ga2Zn"}, "end_over_the_start_eV": {"r²SCAN": 1.02, "HSE06": 1.02, "DD-PBE0": 1.06, "HISS": 1.21, "HSE06, relaxed": 1.02}, "barrier_eV": {"r²SCAN": 1.64, "HSE06": 1.7, "DD-PBE0": 1.74, "HISS": 1.88, "HSE06, relaxed": 1.7}, "barrier's_range_across_methods": {"eV": 0.24, "percent_of_their_mean": 14}, "zero-point_change_eV": -0.02, "other_saddles_that_slow_it": [{"over_r²SCAN's_highest_eV": {"r²SCAN": -0.1, "HSE06": -0.1, "DD-PBE0": -0.09, "HISS": -0.06}, "imaginary_wavenumber_cm⁻¹": 30, "zero-point_change_eV": -0.02, "prefactor_THz": {"100 °C": 2.2, "250 °C": 2.0, "400 °C": 1.9}}], "rates": {"100 °C": {"prefactor_THz": 12.0, "log10_of_the_rate_per_second": {"r²SCAN": -9.1, "HSE06": -9.9, "DD-PBE0": -10.5, "HISS": -12.5, "HSE06, relaxed": -9.9}, "range_in_decades": 3.4}, "250 °C": {"prefactor_THz": 12.0, "log10_of_the_rate_per_second": {"r²SCAN": -2.9, "HSE06": -3.5, "DD-PBE0": -4.0, "HISS": -5.4, "HSE06, relaxed": -3.5}, "range_in_decades": 2.5}, "400 °C": {"prefactor_THz": 12.0, "log10_of_the_rate_per_second": {"r²SCAN": 0.5, "HSE06": 0.0, "DD-PBE0": -0.3, "HISS": -1.5, "HSE06, relaxed": 0.0}, "range_in_decades": 2.0}}, "notes": ["Its rates count the other saddle given too, while the barrier and the prefactor beside them are those of r²SCAN's highest alone. A height over it is from single points at both saddles, as the search left them, with spin tested only at a narrow gap. Relaxed HSE06 takes HSE06's."]}]}, {"charge": "0", "start": {"vacant_O_site_in_the_perfect_film": {"its_metals_(and_how_many_O_each_has)": "Ga at 1.84 Å (5 O), Ga at 1.88 Å (4 O), Zn at 1.96 Å (4 O)", "Bader_charge_e": -1.32, "electron's_potential_energy_over_the_mean_at_O_eV": 0.31}, "trapped_electrons": {"of_the_highest_filled_level": "Zn with 3 O has 17% (and gains 0.42 e), Ga with 4 O has 15% (and gains 0.54 e), Ga with 3 O has 9% (and gains 0.33 e)", "closest_of_those_metals": "Zn–Ga at 2.46 Å, against 2.72 in the perfect film"}}, "search": "12 relaxations at neighbouring places, 15 NEBs and 15 saddles", "ionising": "It can give electrons to the conduction band. In r²SCAN the lowest such way found has its top 1.00 eV over the start. That is only an upper bound, and has no rate, since the band lies well over its true edge at this k-point. That way is lower than any hop that was found at this charge, so in r²SCAN it would probably ionise first.", "hops": [{"hop": "the vacancy moves", "saddles_on_the_way": 1, "film's_change": {"furthest_move": "O by 2.59 Å", "move_over_0.5_Å": "1 O", "bonds_broken": "2 Zn–O", "bonds_made": "1 Ga–O and 2 Zn–O"}, "saddle": {"its_unstable_mode_moves_most": "O", "moving_O's_metals": "Ga at 1.81 Å (3 O), Zn at 2.07 Å (5 O)", "atoms_within_3.5_Å_of_the_moving_O_xyz": "O 0.00 0.00 0.00; Ga -1.42 -0.51 -1.00; Zn -0.69 0.19 1.94; Ga 1.53 -1.72 1.33; Zn 0.56 0.95 -2.44; O 1.43 -0.04 2.38; Ga 2.14 -1.10 -1.42; Ga 2.43 1.02 1.17; O -1.39 0.60 -2.48; O 2.87 -0.50 0.25; O 1.47 -2.55 -0.39; O -0.10 -2.20 2.09; O -1.47 -2.13 -1.92; O 2.07 2.65 0.49; Zn -3.23 -0.69 0.89", "imaginary_wavenumber_cm⁻¹": 222}, "end": {"trapped_electrons": {"of_the_highest_filled_level": "Ga with 3 O has 24% (and gains 0.80 e), Zn with 3 O has 16% (and gains 0.37 e)", "closest_of_those_metals": "Ga–Zn at 2.47 Å, against 3.22 in the perfect film"}, "metals_about_the_emptied_site": "GaZn2"}, "end_over_the_start_eV": {"r²SCAN": -0.33, "HSE06": -0.29, "DD-PBE0": -0.26, "HISS": -0.2, "HSE06, relaxed": -0.29}, "barrier_eV": {"r²SCAN": 1.92, "HSE06": 2.18, "DD-PBE0": 2.31, "HISS": 2.51}, "barrier's_range_across_methods": {"eV": 0.59, "percent_of_their_mean": 26}, "zero-point_change_eV": -0.09, "rates": {"100 °C": {"prefactor_THz": 870.0, "log10_of_the_rate_per_second": {"r²SCAN": -11.0, "HSE06": -14.5, "DD-PBE0": -16.2, "HISS": -19.0}, "range_in_decades": 7.9}, "250 °C": {"prefactor_THz": 600.0, "log10_of_the_rate_per_second": {"r²SCAN": -3.7, "HSE06": -6.2, "DD-PBE0": -7.5, "HISS": -9.4}, "range_in_decades": 5.7}, "400 °C": {"prefactor_THz": 510.0, "log10_of_the_rate_per_second": {"r²SCAN": 0.3, "HSE06": -1.6, "DD-PBE0": -2.6, "HISS": -4.1}, "range_in_decades": 4.4}}, "notes": ["At the saddle, in r²SCAN, HSE06, DD-PBE0 and HISS, two electrons are unpaired, though the structure was found without spin.", "At the saddle, a run in relaxed HSE06 failed.", "At the saddle, the program warns of unconfirmed_state in HSE06, DD-PBE0 and HISS."]}]}], "note_on_the_runs": "A run of rough relaxations has up to four, with the time of all and the steps of the longest.", "run_times": ["rough r²SCAN relaxations of a search, in our DFT code, 9 runs (167 atoms): 520 to 945 s each on 4 vCPUs (AMD EPYC, Intel Xeon).", "rough r²SCAN bands, with their saddles and descents, in our DFT code, 44 runs (167 atoms): 184 to 4,935 s each on 4 vCPUs (AMD EPYC, Intel Xeon).", "rough r²SCAN bands, with their saddles and descents, in our DFT code, 23 runs (167 atoms): 162 to 2,116 s each on 8 vCPUs (AMD EPYC, Intel Xeon).", "r²SCAN saddle search and single point, in our DFT code, 5 runs (167 atoms): 409 to 1,027 s each on 8 vCPUs (AMD EPYC, Intel Xeon).", "single points in HSE06, DD-PBE0, HISS, with the search for lower states, in our DFT code, 8 runs (167 atoms): 37 to 181 s each on one H100.", "HSE06 saddle search and single point, in our DFT code, 3 runs (167 atoms): 24 to 33 s each on one H100.", "r²SCAN relaxation and single point, in our DFT code, 4 runs (167 atoms): 221 to 239 s each on 8 vCPUs (AMD EPYC, Intel Xeon).", "HSE06 relaxation and single point, in our DFT code, 4 runs (167 atoms): 20 to 37 s each on one H100.", "the whole cell's rough r²SCAN force constants, by finite differences, in our DFT code, 8 runs (167 atoms): 157 to 223 s each on one H100.", "single points in r²SCAN, HSE06, DD-PBE0, HISS, with the search for lower states, in our DFT code, 4 runs (167 atoms): 44 to 58 s each on one H100."]}